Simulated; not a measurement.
{"formula": "Y3HfNi8", "space_group": "R3m", "property": "orbital make-up of the electronic states", "method": {"name": "r²SCAN, with Löwdin's projections of the states", "program": "our DFT code", "known_error": "In our tests on 61 crystals, our DFT code and VASP agreed within 0.05 eV on a centre and 1 point on a share nine times in ten, but another choice of orbitals often changes a share by 10 to 60% of itself, and typically moves a centre by 0.1 eV, or by 0.3 for an early metal's d and 0.7 for a metal's p."}, "notes": ["Our DFT code projects the states on free atoms' orbitals, made orthogonal by Löwdin's method, and our own script averages over energy, so counts and shares are approximate.", "A shell's centre is the mean energy of the middle 80% of its filled states, over all its element's atoms, and its marks are the means around their 10% and 90% points. Its count includes its share of the bonds, so a formally empty shell has one too.", "Energies are from the Fermi level, and states are counted down to −12 eV, or −17 for Y 4d and Hf 5d. A shell may have gaps between its marks, so its centre is a mean and needn't be a level. Weight in a distant band can pull a mark far out, and the centre too.", "Densities of states are of both spins, and are converged to about 5%, except beside narrow peaks and in dips. Those at the Fermi level are averaged over about 0.1 eV, so beside a steep edge they take in its tail.", "The rest of the states lies in shells that aren't named, such as most elements' outer s, or in no orbital, as between the atoms. Most metals' empty p shells aren't projected on, so their neighbours' counts and shares take in part of that weight.", "The d shell of Y is wide enough to take in part of the neighbours' states, so its weight in the filled states and at the Fermi level can be too high.", "These states are calculated without spin–orbit coupling, which would split Hf 5d."], "structure": {"cell": {"a": 4.986, "c": 24.463}, "sites": [["Y", "3a", 0, 0, 0], ["Y", "3a", 0, 0, 0.1257], ["Y", "3a", 0, 0, 0.5007], ["Hf", "3a", 0, 0, 0.6247], ["Ni", "3a", 0, 0, 0.3126], ["Ni", "3a", 0, 0, 0.8125], ["Ni", "9b", 0.1656, 0.8344, 0.8985], ["Ni", "9b", 0.1688, 0.8312, 0.3937]], "relaxed_in": "r²SCAN", "starting_structure": "a guess, made by putting other elements into a known structure and scaling its cell"}, "values": {"filled_shells": {"Y 4d": {"electrons_per_atom": 2.4, "centre_eV": -2.73, "lower_mark_eV": -4.8, "upper_mark_eV": -0.7}, "Hf 5d": {"electrons_per_atom": 3.0, "centre_eV": -2.66, "lower_mark_eV": -4.6, "upper_mark_eV": -0.6}, "Ni 3d": {"electrons_per_atom": 8.8, "centre_eV": -2.08, "lower_mark_eV": -3.4, "upper_mark_eV": -0.8}}, "states_at_the_fermi_level_per_eV_per_atom": 0.57, "mean_states_per_eV_per_atom_in_ranges_from_the_fermi_level": {"−1.5 to 0 eV": 1.48, "−0.3 to 0 eV": 0.5, "0 to 0.3 eV": 0.61, "0 to 1.5 eV": 0.92}, "shares_at_the_fermi_level_percent": {"Ni 3d": 47, "Y 4d": 19, "Hf 5d": 10, "the rest": 24}, "states_at_the_fermi_level_per_eV_per_atom_of_its_element": {"Y 4d": 0.44, "Hf 5d": 0.66, "Ni 3d": 0.41}}, "ground_state": {"method": "r²SCAN", "program": "our DFT code", "energy_above_hull_meV_per_atom": 52, "magnetic_order": "none"}, "notes_on_the_results": {"notes": ["Within 1.5 eV of the Fermi level the density of states, per eV and atom and averaged over about 0.1 eV, is highest (3.29) at −1.35 eV. It stays above half of that from −1.53 to −0.93 eV, which reaches beyond those 1.5 eV. Within 1.5 eV of the Fermi level it is lowest (0.47) at −0.10 eV."]}, "run_times": {"this_property": ["Our DFT code, r²SCAN single point with density of states (12 atoms, 8×8×8 k-mesh, 16×16×16 k-mesh for the density of states): 4.1 min on 16 vCPUs (Intel Xeon)."]}}